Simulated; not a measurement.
{"material": "Pnma SrTa₂O₆(101) on Fm-3m Cs₂TeCl₆(111)", "family": "junctions of semiconductors and insulators", "design": {"substrate": "Cs2TeCl6", "film": "SrTa2O6", "fit": 1}, "method": "One abrupt interface between two stoichiometric slabs in vacuum, at 0 K, with the film strained to the substrate. Indices are on the axes of each space group's standard setting. Each crystal was relaxed beforehand in r²SCAN+rVV10 in VASP. The learned potential PET-MAD ranked its faces and endings, and with D3 chose the arrangement, and but for magnetic metals and some other magnets set the film's thinning and inner displacements and each slab's far face, which DFT holds as they are. r²SCAN+rVV10 in our DFT code (PAW, 480 eV, dipole correction) relaxed up to 6 Å on each side of the interface, and the same atoms of each slab alone, for up to three pairs of endings. The values are those of the pair with the highest work of separation less the cost of its two cuts, which is the potential's less what the bare slabs gain in DFT. Band edges are those of the unstrained bulk crystals in HSE06, plus any spin–orbit shift from r²SCAN in VASP, lined up by the atoms' potentials in each slab's middle, and followed to the interface along any field there.", "check_against_measurements": {"summary": "The valence offsets were compared with published measurements on 103 pairs, whatever face was measured, and the conduction offsets on 40, many of them derived from measured gaps. They were 0.91 and 0.93 eV off (root mean square). Half of the valence offsets were within 0.38 eV, but 19 missed by over 1 eV, and the worst by 3.9 eV. Sorted afterwards, those with a face that is said to be made neutral by a partly filled plane, or with a warning of a field, did no better than predicting no change, and those with a gap of over 6 eV were about 1.2 eV off. The work and the dipole are unchecked. About a fifth of the library was added after this comparison: most of its magnets, ordered alloys and semimetals, every crystal of over 24 atoms, and those with Pr, Nd or a noble gas.", "properties": {"valence offset": {"bar": "missed, with a mean error in a change of 0.92 eV, against a bar of 0.35 and 1.76 for predicting no change", "least_change_taken_as_resolved": "0.95 eV"}, "conduction offset": {"bar": "missed, with a mean error in a change of 0.70 eV, against a bar of 0.35 and 1.42 for predicting no change", "least_change_taken_as_resolved": "0.95 eV"}}}, "known_limit": "Our DFT code often warns that a k-mesh, which is shifted off Γ, lacks the crystal's symmetry. For 107 bulk crystals with that warning, the HSE06 gaps were within 0.1 eV of VASP's. Its effect on the slabs is untested.", "warnings": ["Only those faces of SrTa₂O₆ that have small cells were tried, so it may have one of lower energy.", "Nothing tests how far the two crystals would react in time, or whether this interface could be grown. Other faces, endings or oxygen contents can give very different values."], "caution": "Some of these results are doubtful; see the notes after them.", "substrate": {"formula": "Cs2TeCl6", "space_group": "Fm-3m", "lattice_lengths_A": [10.383, 10.383, 10.383], "face": "(111)", "cells_in_the_ending": 1, "outer_planes_before_relaxing": "CsCl₃, Te at 1.5 Å, CsCl₃ at 3.0 Å", "on_the_relaxed_bare_face": "each element's outermost atom lies at a depth of 0.0 Å for Cl, 0.1 Å for Cs and 1.4 Å for Te", "hse06_gap_eV": 3.19, "r2scan_rvv10_gap_without_spin_orbit_coupling_eV": 2.78, "spin_orbit_coupling_included": true, "bare_ionisation_energy_eV": 6.44, "bare_electron_affinity_eV": 3.25}, "film": {"formula": "SrTa2O6", "space_group": "Pnma", "lattice_lengths_A": [11.004, 7.622, 5.608], "face": "(101)", "cells_in_the_ending": 1, "outer_planes_before_relaxing": "Sr, SrO₂ at 0.4 Å, O₃ at 1.2 Å, Ta₂O₅ at 1.6 Å (the cut goes through a plane of Sr₂, and leaves it partly filled, with Sr)", "on_the_relaxed_bare_face": "each element's outermost atom lies at a depth of 0.0 Å for Sr, 0.2 Å for O and 1.4 Å for Ta", "note": "The lattice lengths are the unstrained crystal's, and the bare levels the strained film's.", "hse06_gap_eV": 4.8, "r2scan_rvv10_gap_without_spin_orbit_coupling_eV": 3.81, "spin_orbit_coupling_included": true, "bare_ionisation_energy_eV": 5.93, "bare_electron_affinity_eV": 1.13}, "fit": "1 cell of SrTa₂O₆(101) on 2 of Cs₂TeCl₆(111), with [010] along [10-1], in 93.4 Å² and 216 atoms; the film is strained by +3.0% and −3.7% in the plane and +0.1% along its normal", "values": {"valence_offset_eV": -0.12, "conduction_offset_eV": 1.5, "work_of_separation_J_per_m2": 0.61, "shortest_distance_across_A": 2.89, "interface_dipole_eV": -0.63, "alignment": "between types I and II, as the two valence edges are nearly level"}, "standard_errors": {}, "definitions": {"valence_offset_eV": "The film's valence edge less the substrate's.", "conduction_offset_eV": "The film's conduction edge less the substrate's.", "work_of_separation_J_per_m2": "The energy to part the interface into two relaxed slabs, with the film still strained.", "shortest_distance_across_A": "The shortest distance between an atom of the substrate and one of the film.", "interface_dipole_eV": "How far joining raises the film's levels against the substrate's, from where a common vacuum level puts them."}, "search": ["the learned potential PET-MAD, with D3's dispersion, relaxed 48 placings of 3 pairs of endings, and has a work of separation of 0.65 J/m² for this one", "Cs₂TeCl₆ ends, before relaxing and in one cell of its face, in CsCl₃, Te at 1.5 Å, CsCl₃ at 3.0 Å", "SrTa₂O₆ ends, before relaxing and in one cell of its face, in Sr, SrO₂ at 0.4 Å, O₃ at 1.2 Å, Ta₂O₅ at 1.6 Å (the cut goes through a plane of Sr₂, and leaves it partly filled, with Sr)"], "other_endings": ["in the same DFT with SrTa₂O₆ ending in another arrangement of the same planes, which ranks 0.11 J/m² behind: valence offset +0.03 eV, conduction offset +1.65 eV, dipole −0.22 eV and work of separation 0.48 J/m², with a bare ionisation energy of 6.19 eV for SrTa₂O₆ and O–Cs nearest across (its joined cell's furthest atom, of Cs, moved 0.86 Å)", "in the same DFT with SrTa₂O₆ ending in O, Sr at 0.4 Å, SrO at 0.7 Å, O₃ at 1.6 Å (the cut goes through a plane of SrO₂, and leaves it partly filled, with O), which ranks 0.28 J/m² behind: valence offset −0.13 eV, conduction offset +1.48 eV, dipole +0.17 eV and work of separation 0.44 J/m², with a bare ionisation energy of 6.74 eV for SrTa₂O₆ and O–Cs nearest across (its joined cell's furthest atom, of O, moved 1.04 Å)"], "bonding": "shortest distance across 2.89 Å (Sr–Cl, the film's atom first); contacts within 1.17 times their covalent radii and 0.7 Å of both atoms' shortest: Sr–Cl 4.3 per nm² at 2.89–3.07 Å, O–Cs 10.7 per nm² at 2.90–3.59 Å", "structure": {"cell_A": [[7.342, 0.0, 0.0], [0.0, 12.716, 0.0], [0.0, 0.0, 56.0]], "symbols": "Cs Cl Cl Cl Te Cl Cl Cl Cs Cs Cl Cl Cl Te Cl Cl Cl Cs Cs Cl Cl Cl Te Cl Cl Cl Cs Cs Cl Cl Cl Te Cl Cl Cl Cs Cs Cl Cl Cl Te Cl Cl Cl Cs Cs Cl Cl Cl Te Cl Cl Cl Cs Cs Cl Cl Cl Te Cl Cl Cl Cs Cs Cl Cl Cl Te Cl Cl Cl Cs Sr O O Sr O O O O O Ta Ta O O O O Ta Ta O O Ta Ta O O O O Ta Ta O O O O O Sr O O Sr Sr O O Sr O O O O O Ta Ta O O O O Ta Ta O O Ta Ta O O O O Ta Ta O O O O O Sr O O Sr Sr O O Sr O O O O O Ta Ta O O O O Ta Ta O O Ta Ta O O O O Ta Ta O O O O O Sr O O Sr Sr O O Sr O O O O O Ta Ta O O O O Ta Ta O O Ta Ta O O O O Ta Ta O O O O O Sr O O Sr", "substrate_atoms": 72, "positions_from_the_learned_potential_A": [[0.0, 4.24, 6.71], [5.52, 1.05, 6.64], [3.67, 4.25, 6.63], [1.82, 1.06, 6.64], [0.0, 0.0, 8.08], [5.47, 5.32, 9.58], [0.0, 2.07, 9.58], [1.87, 5.32, 9.58], [3.68, 2.12, 9.65], [0.0, 0.0, 12.64], [1.87, 3.16, 12.66], [3.67, 0.04, 12.66], [5.47, 3.16, 12.66], [3.67, 2.12, 14.14], [5.47, 1.08, 15.61], [3.67, 4.2, 15.61], [1.87, 1.08, 15.61], [0.0, 4.24, 15.64], [3.67, 2.12, 18.63], [5.54, 5.28, 18.66], [0.0, 2.16, 18.66], [1.8, 5.28, 18.66], [7.34, 4.24, 20.13], [1.8, 3.2, 21.6], [0.0, 6.32, 21.6], [5.54, 3.2, 21.6], [0.0, 0.0, 21.63], [0.01, 4.2, 24.58], [5.59, 0.87, 24.95], [3.67, 4.36, 24.75], [1.72, 0.84, 24.89], [0.01, 12.71, 26.53], [5.62, 5.4, 27.5], [0.07, 2.33, 27.63], [1.75, 5.42, 27.51], [3.69, 2.67, 28.92], [3.68, 10.6, 6.71], [1.85, 7.41, 6.64], [7.34, 10.61, 6.63], [5.49, 7.42, 6.64], [3.67, 6.36, 8.08], [1.8, 11.68, 9.58], [3.67, 8.43, 9.58], [5.55, 11.68, 9.58], [0.0, 8.48, 9.65], [3.67, 6.36, 12.64], [5.54, 9.52, 12.66], [7.34, 6.4, 12.66], [1.8, 9.52, 12.66], [7.34, 8.48, 14.14], [1.8, 7.44, 15.61], [0.0, 10.56, 15.61], [5.54, 7.44, 15.61], [3.67, 10.6, 15.64], [7.34, 8.48, 18.63], [1.87, 11.64, 18.66], [3.67, 8.51, 18.66], [5.47, 11.64, 18.66], [3.67, 10.6, 20.13], [5.47, 9.56, 21.6], [3.67, 12.68, 21.6], [1.87, 9.56, 21.6], [3.67, 6.36, 21.63], [3.68, 10.67, 24.47], [1.93, 7.37, 24.59], [7.32, 10.49, 25.37], [5.43, 7.36, 24.57], [3.69, 6.46, 26.09], [1.85, 11.97, 28.2], [3.72, 8.84, 27.22], [5.55, 12.01, 28.27], [0.02, 8.65, 28.65], [3.69, 0.69, 49.37], [5.92, 10.21, 49.19], [1.46, 10.21, 49.19], [0.02, 8.27, 49.09], [0.02, 5.43, 48.78], [1.6, 0.34, 48.31], [5.78, 0.34, 48.31], [2.04, 7.16, 48.06], [5.34, 7.16, 48.06], [1.77, 5.07, 47.91], [5.61, 5.07, 47.91], [3.69, 11.4, 47.99], [5.84, 3.25, 47.74], [1.54, 3.25, 47.74], [3.69, 4.93, 48.3], [1.76, 11.2, 47.73], [5.61, 11.2, 47.73], [3.69, 1.79, 47.3], [0.02, 11.05, 46.87], [1.89, 1.51, 46.57], [5.49, 1.51, 46.57], [0.02, 7.91, 46.53], [5.11, 9.62, 46.41], [2.27, 9.62, 46.41], [0.02, 1.45, 46.16], [1.93, 7.81, 46.25], [5.44, 7.81, 46.25], [1.6, 5.48, 46.13], [5.78, 5.48, 46.13], [2.15, 12.5, 45.83], [5.23, 12.5, 45.83], [3.69, 7.16, 45.73], [3.69, 4.61, 44.96], [5.12, 2.5, 44.95], [2.26, 2.5, 44.95], [3.69, 10.95, 44.68], [0.02, 12.02, 44.58], [5.92, 7.63, 44.27], [1.46, 7.63, 44.27], [0.02, 5.41, 44.18], [0.02, 2.89, 43.56], [1.55, 10.43, 43.33], [5.83, 10.43, 43.33], [2.15, 4.56, 43.08], [5.23, 4.56, 43.08], [1.79, 2.38, 42.97], [5.58, 2.38, 42.98], [3.69, 8.77, 43.06], [5.92, 0.52, 42.79], [1.45, 0.52, 42.79], [3.69, 2.19, 42.63], [1.8, 8.62, 42.68], [5.58, 8.62, 42.68], [3.69, 11.81, 42.31], [0.02, 8.44, 41.93], [1.91, 11.63, 41.56], [5.47, 11.63, 41.56], [0.02, 5.33, 41.6], [5.13, 7.01, 41.46], [2.25, 7.0, 41.45], [0.02, 11.47, 41.18], [1.91, 5.15, 41.26], [5.46, 5.15, 41.26], [1.56, 2.96, 41.15], [5.82, 2.97, 41.16], [2.16, 9.82, 40.91], [5.22, 9.82, 40.91], [3.69, 4.64, 40.67], [3.69, 2.11, 40.02], [5.11, 12.59, 39.97], [2.26, 12.59, 39.97], [3.69, 8.25, 39.67], [0.02, 9.38, 39.57], [5.94, 5.03, 39.27], [1.44, 5.03, 39.26], [0.02, 2.8, 39.22], [0.02, 0.27, 38.56], [1.55, 7.81, 38.33], [5.83, 7.81, 38.33], [2.15, 1.93, 38.08], [5.23, 1.94, 38.08], [1.79, 12.48, 37.97], [5.58, 12.48, 37.97], [3.69, 6.15, 38.05], [5.92, 10.62, 37.79], [1.45, 10.62, 37.79], [3.69, 12.28, 37.63], [1.8, 6.0, 37.68], [5.58, 6.0, 37.68], [3.69, 9.18, 37.31], [0.02, 5.82, 36.93], [1.91, 9.01, 36.56], [5.47, 9.01, 36.56], [0.02, 2.71, 36.6], [5.13, 4.38, 36.45], [2.25, 4.38, 36.45], [0.02, 8.85, 36.18], [1.91, 2.52, 36.26], [5.46, 2.52, 36.26], [1.56, 0.34, 36.15], [5.82, 0.34, 36.15], [2.16, 7.19, 35.91], [5.22, 7.2, 35.91], [3.69, 2.01, 35.67], [3.69, 12.22, 35.03], [5.13, 10.01, 34.99], [2.25, 10.0, 34.99], [3.69, 5.58, 34.67], [0.02, 6.68, 34.57], [5.92, 2.41, 34.28], [1.45, 2.41, 34.28], [0.02, 0.29, 34.25], [0.02, 10.46, 33.55], [1.55, 5.12, 33.4], [5.83, 5.12, 33.4], [2.1, 12.15, 33.11], [5.28, 12.15, 33.09], [1.77, 9.82, 33.0], [5.61, 9.82, 33.0], [3.69, 3.45, 33.04], [5.93, 8.0, 32.88], [1.44, 8.0, 32.89], [3.69, 9.75, 32.72], [1.81, 3.39, 32.65], [5.57, 3.39, 32.65], [3.69, 6.56, 32.42], [0.02, 3.14, 31.91], [1.95, 6.43, 31.56], [5.43, 6.43, 31.56], [0.02, 12.71, 31.04], [5.2, 1.67, 31.46], [2.18, 1.67, 31.46], [0.02, 6.28, 31.25], [1.92, 12.55, 31.31], [5.46, 12.54, 31.3], [1.62, 10.45, 31.2], [5.76, 10.44, 31.19], [2.12, 4.59, 30.93], [5.25, 4.59, 30.93], [3.68, 12.16, 30.54], [3.69, 9.5, 30.08], [5.12, 7.51, 30.15], [2.26, 7.51, 30.15], [0.02, 4.29, 29.75]], "relaxed_positions_A": [[0.0, 4.24, 6.71], [5.52, 1.05, 6.64], [3.67, 4.25, 6.63], [1.82, 1.06, 6.64], [0.0, 0.0, 8.08], [5.47, 5.32, 9.58], [0.0, 2.07, 9.58], [1.87, 5.32, 9.58], [3.68, 2.12, 9.65], [0.0, 0.0, 12.64], [1.87, 3.16, 12.66], [3.67, 0.04, 12.66], [5.47, 3.16, 12.66], [3.67, 2.12, 14.14], [5.47, 1.08, 15.61], [3.67, 4.2, 15.61], [1.87, 1.08, 15.61], [0.0, 4.24, 15.64], [3.67, 2.12, 18.63], [5.54, 5.28, 18.66], [0.0, 2.16, 18.66], [1.8, 5.28, 18.66], [7.34, 4.24, 20.13], [1.8, 3.2, 21.6], [0.0, 6.32, 21.6], [5.54, 3.2, 21.6], [0.0, 0.0, 21.63], [0.01, 4.2, 24.64], [5.6, 0.89, 24.85], [3.68, 4.34, 24.71], [1.75, 0.88, 24.82], [0.01, 12.7, 26.45], [5.6, 5.41, 27.5], [0.04, 2.3, 27.64], [1.76, 5.43, 27.5], [3.69, 2.7, 28.95], [3.68, 10.6, 6.71], [1.85, 7.41, 6.64], [7.34, 10.61, 6.63], [5.49, 7.42, 6.64], [3.67, 6.36, 8.08], [1.8, 11.68, 9.58], [3.67, 8.43, 9.58], [5.55, 11.68, 9.58], [0.0, 8.48, 9.65], [3.67, 6.36, 12.64], [5.54, 9.52, 12.66], [7.34, 6.4, 12.66], [1.8, 9.52, 12.66], [7.34, 8.48, 14.14], [1.8, 7.44, 15.61], [0.0, 10.56, 15.61], [5.54, 7.44, 15.61], [3.67, 10.6, 15.64], [7.34, 8.48, 18.63], [1.87, 11.64, 18.66], [3.67, 8.51, 18.66], [5.47, 11.64, 18.66], [3.67, 10.6, 20.13], [5.47, 9.56, 21.6], [3.67, 12.68, 21.6], [1.87, 9.56, 21.6], [3.67, 6.36, 21.63], [3.67, 10.69, 24.55], [1.93, 7.36, 24.56], [7.34, 10.5, 25.28], [5.44, 7.35, 24.55], [3.69, 6.44, 26.06], [1.85, 11.94, 28.09], [3.7, 8.78, 27.23], [5.53, 11.96, 28.13], [0.02, 8.72, 28.76], [3.69, 0.68, 49.34], [5.92, 10.2, 49.17], [1.45, 10.21, 49.17], [0.02, 8.27, 49.07], [0.02, 5.42, 48.75], [1.6, 0.33, 48.29], [5.78, 0.33, 48.28], [2.04, 7.15, 48.03], [5.34, 7.15, 48.03], [1.77, 5.06, 47.89], [5.61, 5.07, 47.89], [3.69, 11.4, 47.96], [5.84, 3.24, 47.72], [1.54, 3.24, 47.72], [3.69, 4.93, 48.28], [1.76, 11.19, 47.7], [5.61, 11.19, 47.7], [3.69, 1.79, 47.28], [0.02, 11.05, 46.85], [1.89, 1.51, 46.54], [5.49, 1.51, 46.54], [0.02, 7.9, 46.51], [5.11, 9.62, 46.39], [2.27, 9.61, 46.39], [0.02, 1.44, 46.14], [1.93, 7.8, 46.23], [5.44, 7.8, 46.23], [1.6, 5.47, 46.1], [5.78, 5.47, 46.1], [2.15, 12.5, 45.81], [5.22, 12.5, 45.81], [3.69, 7.15, 45.7], [3.69, 4.6, 44.94], [5.12, 2.5, 44.93], [2.26, 2.5, 44.93], [3.69, 10.94, 44.66], [0.02, 12.02, 44.55], [5.92, 7.63, 44.25], [1.46, 7.63, 44.25], [0.02, 5.4, 44.16], [0.02, 2.89, 43.54], [1.55, 10.42, 43.31], [5.83, 10.43, 43.31], [2.15, 4.55, 43.06], [5.23, 4.55, 43.06], [1.79, 2.38, 42.95], [5.58, 2.38, 42.95], [3.69, 8.77, 43.03], [5.92, 0.52, 42.77], [1.45, 0.52, 42.76], [3.69, 2.18, 42.61], [1.8, 8.61, 42.66], [5.58, 8.61, 42.66], [3.69, 11.8, 42.29], [0.02, 8.43, 41.91], [1.91, 11.63, 41.54], [5.47, 11.63, 41.54], [0.02, 5.33, 41.58], [5.13, 7.0, 41.43], [2.25, 7.0, 41.43], [0.02, 11.47, 41.16], [1.91, 5.14, 41.24], [5.46, 5.14, 41.24], [1.56, 2.96, 41.13], [5.82, 2.96, 41.13], [2.16, 9.81, 40.89], [5.21, 9.81, 40.89], [3.69, 4.63, 40.65], [3.69, 2.1, 39.99], [5.11, 12.59, 39.95], [2.26, 12.59, 39.95], [3.69, 8.24, 39.64], [0.02, 9.37, 39.55], [5.94, 5.03, 39.24], [1.44, 5.02, 39.24], [0.02, 2.79, 39.19], [0.02, 0.27, 38.54], [1.55, 7.8, 38.31], [5.83, 7.8, 38.3], [2.15, 1.93, 38.05], [5.23, 1.93, 38.06], [1.79, 12.47, 37.95], [5.58, 12.47, 37.95], [3.69, 6.15, 38.03], [5.92, 10.61, 37.76], [1.45, 10.61, 37.76], [3.69, 12.28, 37.61], [1.8, 5.99, 37.66], [5.58, 5.99, 37.66], [3.69, 9.18, 37.29], [0.02, 5.81, 36.91], [1.91, 9.01, 36.54], [5.47, 9.01, 36.54], [0.02, 2.7, 36.58], [5.13, 4.38, 36.43], [2.25, 4.38, 36.43], [0.02, 8.84, 36.16], [1.91, 2.52, 36.24], [5.46, 2.52, 36.24], [1.56, 0.34, 36.13], [5.82, 0.34, 36.13], [2.16, 7.19, 35.89], [5.21, 7.19, 35.89], [3.69, 2.01, 35.65], [3.69, 12.23, 35.01], [5.12, 10.0, 34.96], [2.26, 10.0, 34.96], [3.69, 5.6, 34.66], [0.02, 6.66, 34.56], [5.93, 2.4, 34.25], [1.44, 2.4, 34.25], [0.02, 0.27, 34.25], [0.02, 10.44, 33.52], [1.54, 5.12, 33.37], [5.83, 5.12, 33.37], [2.1, 12.13, 33.07], [5.28, 12.13, 33.07], [1.78, 9.81, 32.98], [5.6, 9.81, 32.98], [3.69, 3.44, 33.02], [5.94, 8.0, 32.86], [1.43, 8.0, 32.86], [3.69, 9.71, 32.68], [1.81, 3.38, 32.64], [5.57, 3.38, 32.64], [3.69, 6.55, 32.4], [0.02, 3.14, 31.89], [1.94, 6.42, 31.54], [5.43, 6.42, 31.54], [0.02, 12.7, 30.98], [5.2, 1.66, 31.44], [2.18, 1.66, 31.44], [0.02, 6.29, 31.2], [1.92, 12.53, 31.28], [5.46, 12.53, 31.28], [1.63, 10.45, 31.16], [5.75, 10.45, 31.16], [2.13, 4.58, 30.9], [5.25, 4.58, 30.9], [3.69, 12.18, 30.5], [3.69, 9.49, 30.06], [5.11, 7.5, 30.13], [2.26, 7.5, 30.13], [0.02, 4.27, 29.74]], "largest_force_eV_per_A": 0.052}, "notes_on_the_results": {"warnings": ["SrTa₂O₆'s bare levels, and so the dipole, are those of its partly filled plane, and may be far from a real surface's. So may the line-up, where the crystals hardly bond.", "The joined cell has rearranged, moving an atom of Cs in Cs₂TeCl₆ by 1.5 Å, and another search could end elsewhere."]}, "run_times": ["structure search with the learned potential PET-MAD and D3 (216 atoms): 750 s on 16 vCPUs (Intel Xeon).", "r²SCAN+rVV10 potentials and edges of a bulk crystal in our DFT code, 2 runs (9 to 36 atoms): 7 to 10 s each on 16 vCPUs (AMD EPYC).", "HSE06 band edges of a bulk crystal in our DFT code (9 atoms): 10 s on 16 vCPUs (AMD EPYC).", "HSE06 band edges of a bulk crystal in our DFT code (36 atoms): 20 s on 60 vCPUs (AMD EPYC).", "r²SCAN+rVV10 relaxation of a slab in our DFT code, 7 runs (72 to 216 atoms): 38 to 972 s each on 16 vCPUs (AMD EPYC).", "r²SCAN+rVV10 single point of a slab in our DFT code, 7 runs (72 to 216 atoms): 34 to 718 s each on 16 vCPUs (AMD EPYC, Intel Xeon)."]}